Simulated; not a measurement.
{"subject": "Diffusion of Ti in place of Al, with one Al vacancy, along the Σ3 (112)[1-10] symmetric tilt boundary of Al3Sc (L12)", "series": ["Vacancies, alone or with a guest, diffusing along the Σ3 (112)[1-10] symmetric tilt boundary of Al3Sc (L12), in which the moving element changes", "Diffusion of Ti in place of Al, with one Al vacancy, along grain boundaries of Al3Sc (L12), in which the boundary changes"], "method": "Plane-wave PAW r²SCAN, at a cutoff of 360 eV, with no spin–orbit coupling, zero-point energy, tunnelling or entropy. The periodic cell has 240 sites and one defect, 13.6 Å from its images. Its size is fixed, as are the atoms at its second boundary, 12.8 Å away. The perfect crystal's cell has 108 sites, and meshes that are about as dense. A learned potential proposed the defect's forms and the hops between them, some of several atoms at once, within about 4.5 Å of the boundary. An optimiser of ours then relaxed on r²SCAN's forces the forms that might be lowest, and the forms and saddles of the lowest routes, aiming at 0.03 eV/Å, on 2 k-points and with a Gaussian smearing of 0.25 eV. Those runs had no spin. It passed by those of the host's hops that the potential, corrected by the case's DFT results, put about 0.3 eV or more under their route's top. Hops in which atoms pass from site to site in a ring round the cell, or that take an antisite about half its width from the rest of the defect, were left out. Each relaxed hop was traced from end to end, in steps that move no atom by more than about 1 Å, so a short one may have no points but its ends and its top. No frequencies were calculated. Each energy is a single point on 15 k-points, with a search for lower electronic states, extrapolated from a smearing of 0.15 eV. There the program solves a few k-points and interpolates to the rest, and the search's trials take a coarser mesh. The other methods are such single points on r²SCAN's deciding structures, on 15 k-points, scaled to their own volume of Al3Sc: PBEsol (330 eV, lengths × 0.9961) and RPBE (330 eV, lengths × 1.0128). Lengths, charges and moments are r²SCAN's. A route is a chain of hops that carries Ti on without end, at least partly along the named direction, and its migration barrier is its highest point over that defect's lowest form. A guest and its vacancy or extra atom travel together, within about half the cell's width, so routes on which they part are left out. Of the host's atoms only Al was sent from site to site, so forms and routes with antisites weren't sought, though any that turned up count. They could raise or lower the barrier. Each migration barrier counts from the lowest state in its own cell, so where the boundary binds the mover it can have a higher one than the crystal and still carry more.", "known_errors": "In random cases without a gap, a second search, twice as hard and on another potential, changed the easiest direction's value by 0.03 eV on average (2% of the mean value), and by over 0.1 eV in 4 of 32, and the other direction's by 0.02 eV on average (1% of the mean value), and by over 0.1 eV in 3 of 32. In tests, mostly of metals' grain boundaries, a new search in a cell of about twice the area changed the easiest direction's value by 0.15 eV on average (8% of the mean value), and by over 0.1 eV in 7 of 12, and the other direction's by 0.13 eV on average (6% of the mean value), and by over 0.1 eV in 3 of 11. One ordered boundary or interface at 0 K isn't a real one, which is more disordered and has many routes. ", "lab_check": "Too few measurements could be compared to pass or fail our migration barriers in conducting compounds. The mean error of r²SCAN was 1.56 eV for 3 loosely measured activation energies of guests in films of TiN (205% of their size, with all of ours too high). Such measurements disagree widely, and a film may have open gaps between its grains.", "clean_boundary": {"method": "r²SCAN", "crystal": "L12", "sigma": 3, "disorientation_deg": 60.0, "energy_J_m2": 0.94, "excess_volume_A": 0.29, "roomiest_hole_radius_A": 2.17, "roomiest_hole_radius_in_the_bulk_A": 2.04, "repeat_in_coincidence_cells": 2, "found_by": "A search of 9,263 trials on interatomic potentials, ranked by the learned PET-MAD, varied the grains' slide, the boundary's number of atoms and its repeat, at the crystal's composition. r²SCAN relaxed the lowest candidates, and this is the lowest of those that ended soundly, or the simplest that ties with it. Another form lies within 3% of its energy.", "parted_faces": "That work of separation is to the faces that its cut leaves. "}, "doubts": ["Some of these results are doubtful; see the notes after them."], "in_the_perfect_crystal": [{"defect": "Ti in place of Al, with one Al vacancy", "searched": {"PET-MAD": {"starts": 30, "forms": 10, "paths": 22}, "r²SCAN": {"forms": 9, "paths": 6, "further_tops_looked_at": 4}}, "forms": [{"form": "A", "Ti": {"neighbours_A": {"Al": [2.83, 2.83, 2.83, 2.83, 2.84, 2.84, 2.85, 2.85], "Sc": [2.92, 2.92, 2.96, 2.96]}, "next_atom_beyond_those_A": 4.05, "Voronoi_volume_A3": 16.7, "from_the_nearest_Al_site_A": 0.02, "Bader_charge_e": 0.72, "moment_muB": 1.22}, "emptiest_Al_site_before_it_was_emptied": {"neighbours_A": {"Sc": [2.89, 2.89, 2.89, 2.89], "Al": [2.89, 2.89, 2.89, 2.89, 2.89, 2.89, 2.89, 2.89]}, "next_atom_beyond_those_A": 4.09, "Voronoi_volume_A3": 17.1}, "nearest_atom_to_that_site_now_A": 2.86, "Ti_to_that_A": 4.07, "over_the_lowest_form_eV": {"r²SCAN": 0.0}}, {"form": "B", "Ti": {"neighbours_A": {"Al": [2.83, 2.83, 2.84, 2.84, 2.84, 2.84, 2.85, 2.85], "Sc": [2.95, 2.95, 2.95, 2.95]}, "next_atom_beyond_those_A": 4.07, "Voronoi_volume_A3": 16.8, "from_the_nearest_Al_site_A": 0.01, "Bader_charge_e": 0.71, "moment_muB": 1.24}, "emptiest_Al_site_before_it_was_emptied": {"neighbours_A": {"Sc": [2.89, 2.89, 2.89, 2.89], "Al": [2.89, 2.89, 2.89, 2.89, 2.89, 2.89, 2.89, 2.89]}, "next_atom_beyond_those_A": 4.09, "Voronoi_volume_A3": 17.1}, "nearest_atom_to_that_site_now_A": 2.85, "Ti_to_that_A": 7.64, "over_the_lowest_form_eV": {"r²SCAN": 0.08}}, {"form": "C", "Ti": {"neighbours_A": {"Al": [2.83, 2.83, 2.83, 2.84, 2.84, 2.84, 2.84, 2.84], "Sc": [2.95, 2.95, 2.95, 2.96]}, "next_atom_beyond_those_A": 4.08, "Voronoi_volume_A3": 16.8, "from_the_nearest_Al_site_A": 0.0, "Bader_charge_e": 0.71, "moment_muB": 1.23}, "emptiest_Al_site_before_it_was_emptied": {"neighbours_A": {"Sc": [2.89, 2.89, 2.89, 2.89], "Al": [2.89, 2.89, 2.89, 2.89, 2.89, 2.89, 2.89, 2.89]}, "next_atom_beyond_those_A": 4.09, "Voronoi_volume_A3": 17.1}, "nearest_atom_to_that_site_now_A": 2.86, "Ti_to_that_A": 7.64, "over_the_lowest_form_eV": {"r²SCAN": 0.09}}, {"form": "D", "Ti": {"neighbours_A": {"Al": [2.82, 2.83, 2.83, 2.83, 2.84, 2.85, 2.85, 2.86], "Sc": [2.95, 2.95, 2.95, 2.95]}, "next_atom_beyond_those_A": 4.06, "Voronoi_volume_A3": 16.8, "from_the_nearest_Al_site_A": 0.01, "Bader_charge_e": 0.71, "moment_muB": 1.25}, "emptiest_Al_site_before_it_was_emptied": {"neighbours_A": {"Sc": [2.89, 2.89, 2.89, 2.89], "Al": [2.89, 2.89, 2.89, 2.89, 2.89, 2.89, 2.89, 2.89]}, "next_atom_beyond_those_A": 4.09, "Voronoi_volume_A3": 17.1}, "nearest_atom_to_that_site_now_A": 2.85, "Ti_to_that_A": 5.01, "over_the_lowest_form_eV": {"r²SCAN": 0.14}}, {"form": "E", "Ti": {"neighbours_A": {"Al": [2.8, 2.8, 2.84, 2.86, 2.9, 2.9, 2.92], "Sc": [2.93, 2.93, 2.97, 2.98]}, "next_atom_beyond_those_A": 3.9, "Voronoi_volume_A3": 18.7, "from_the_nearest_Al_site_A": 0.13, "Bader_charge_e": 0.68, "moment_muB": 1.36}, "emptiest_Al_site_before_it_was_emptied": {"neighbours_A": {"Sc": [2.89, 2.89, 2.89, 2.89], "Al": [2.89, 2.89, 2.89, 2.89, 2.89, 2.89, 2.89, 2.89]}, "next_atom_beyond_those_A": 4.09, "Voronoi_volume_A3": 17.1}, "nearest_atom_to_that_site_now_A": 2.77, "Ti_to_that_A": 2.77, "over_the_lowest_form_eV": {"r²SCAN": 0.35}}], "main_hops": [{"hop": 1, "between_forms": ["E", "E"], "atoms_that_move_A": [["Ti", 2.65]], "Ti_at_the_top": {"neighbours_A": {"Al": [2.6, 2.6, 3.0, 3.0, 3.22, 3.22], "Sc": [2.77, 2.77]}, "next_atom_beyond_those_A": 3.73, "Voronoi_volume_A3": 21.6, "Bader_charge_e": 0.59, "moment_muB": 1.13}, "top_over_its_two_ends_eV": {"r²SCAN": [0.62, 0.62]}, "top_over_the_lowest_form_eV": {"r²SCAN": 0.97}}, {"hop": 2, "between_forms": ["one that isn't listed", "B"], "atoms_that_move_A": [["Al", 2.83]], "Al_at_the_top": {"neighbours_A": {"Al": [2.54, 2.54, 2.94, 2.95], "Sc": [2.78, 2.78]}, "next_atom_beyond_those_A": 3.43, "Voronoi_volume_A3": 21.6, "Bader_charge_e": -0.73, "moment_muB": 0.0}, "top_over_the_lowest_form_eV": {"r²SCAN": 1.08}}, {"hop": 3, "between_forms": ["A", "E"], "atoms_that_move_A": [["Al", 2.8]], "Al_at_the_top": {"neighbours_A": {"Al": [2.58, 2.58, 3.01, 3.09, 3.22], "Sc": [2.74, 2.74], "Ti": [3.22]}, "next_atom_beyond_those_A": 3.62, "Voronoi_volume_A3": 21.5, "Bader_charge_e": -0.72, "moment_muB": 0.01}, "top_over_its_two_ends_eV": {"r²SCAN": [1.12, 0.77]}, "top_over_the_lowest_form_eV": {"r²SCAN": 1.12}}, {"hop": 4, "between_forms": ["A", "D"], "atoms_that_move_A": [["Al", 2.87]], "Al_at_the_top": {"neighbours_A": {"Al": [2.53, 2.55, 2.89, 2.91], "Sc": [2.79, 2.79]}, "next_atom_beyond_those_A": 3.51, "Voronoi_volume_A3": 21.6, "Bader_charge_e": -0.72, "moment_muB": 0.0}, "top_over_its_two_ends_eV": {"r²SCAN": [1.13, 1.0]}, "top_over_the_lowest_form_eV": {"r²SCAN": 1.13}}, {"hop": 5, "between_forms": ["B", "D"], "atoms_that_move_A": [["Al", 2.83]], "Al_at_the_top": {"neighbours_A": {"Al": [2.54, 2.54, 2.93, 2.95], "Sc": [2.78, 2.78]}, "next_atom_beyond_those_A": 3.45, "Voronoi_volume_A3": 21.6, "Bader_charge_e": -0.72, "moment_muB": 0.0}, "top_over_its_two_ends_eV": {"r²SCAN": [1.08, 1.02]}, "top_over_the_lowest_form_eV": {"r²SCAN": 1.16}}], "lowest_route_in_any_direction": {"hops_in_a_repeat": 18, "repeat_A": 4.09, "highest_hop": 5, "migration_barrier_eV": {"r²SCAN": 1.16, "PBEsol": 1.09, "RPBE": 1.01}}}], "at_the_boundary": [{"defect": "Ti in place of Al, with one Al vacancy", "searched": {"PET-MAD": {"starts": 292, "forms": 281, "paths": 554}, "r²SCAN": {"forms": 34, "paths": 22, "further_tops_looked_at": 19}}, "forms": [{"form": "A", "Ti": {"height_A": 0.31, "neighbours_A": {"Al": [2.7, 2.7, 2.77, 2.77, 2.77, 2.78, 2.82, 2.82], "Sc": [2.98, 2.98]}, "next_atom_beyond_those_A": 3.79, "Voronoi_volume_A3": 17.4, "from_the_nearest_Al_site_A": 1.22, "Bader_charge_e": 0.67}, "emptiest_Al_site_before_it_was_emptied": {"height_A": 1.86, "neighbours_A": {"Al": [2.76, 2.78, 2.81, 2.84, 2.84, 2.86, 2.93, 2.99], "Sc": [2.91, 2.91, 2.92]}, "next_atom_beyond_those_A": 3.93, "Voronoi_volume_A3": 17.4}, "nearest_atom_to_that_site_now_A": 1.52, "Ti_to_that_A": 3.64, "host_atoms_well_off_their_sites": 1, "over_the_lowest_form_eV": {"r²SCAN": 0.0}}, {"form": "B", "Ti": {"height_A": 0.01, "neighbours_A": {"Al": [2.75, 2.78, 2.83, 2.83, 2.9, 3.05, 3.14, 3.17], "Sc": [2.9, 2.92]}, "next_atom_beyond_those_A": 3.61, "Voronoi_volume_A3": 19.7, "from_the_nearest_Al_site_A": 0.86, "Bader_charge_e": 0.69, "moment_muB": 0.53}, "emptiest_Al_site_before_it_was_emptied": {"height_A": 0.35, "neighbours_A": {"Al": [2.67, 2.78, 2.78, 2.82, 2.85, 2.9, 2.91], "Sc": [2.77, 2.79, 2.84]}, "next_atom_beyond_those_A": 3.46, "Voronoi_volume_A3": 17.1}, "nearest_atom_to_that_site_now_A": 2.47, "Ti_to_that_A": 2.83, "over_the_lowest_form_eV": {"r²SCAN": 0.1}}, {"form": "C", "Ti": {"height_A": 0.14, "neighbours_A": {"Al": [2.47, 2.88, 2.89, 2.9, 2.93, 2.95], "Sc": [2.72]}, "next_atom_beyond_those_A": 3.43, "Voronoi_volume_A3": 21.1, "from_the_nearest_Al_site_A": 1.4, "moment_muB": 0.7}, "emptiest_Al_site_before_it_was_emptied": {"height_A": 0.35, "neighbours_A": {"Al": [2.67, 2.78, 2.78, 2.82, 2.85, 2.9, 2.91], "Sc": [2.77, 2.79, 2.84]}, "next_atom_beyond_those_A": 3.46, "Voronoi_volume_A3": 17.1}, "nearest_atom_to_that_site_now_A": 1.45, "Ti_to_that_A": 1.45, "over_the_lowest_form_eV": {"r²SCAN": 1.27}}, {"form": "D", "Ti": {"height_A": 1.54, "neighbours_A": {"Al": [2.75, 2.76, 2.81, 2.85, 2.86, 3.02, 3.12], "Sc": [2.77, 2.94]}, "next_atom_beyond_those_A": 3.45, "Voronoi_volume_A3": 20.1, "from_the_nearest_Al_site_A": 1.28, "Bader_charge_e": 0.73, "moment_muB": 0.96}, "emptiest_Al_site_before_it_was_emptied": {"height_A": 1.83, "neighbours_A": {"Al": [2.72, 2.73, 2.77, 2.78, 2.89, 2.99, 3.03], "Sc": [2.92, 2.94, 2.94, 3.18]}, "next_atom_beyond_those_A": 3.95, "Voronoi_volume_A3": 17.8}, "nearest_atom_to_that_site_now_A": 1.77, "Ti_to_that_A": 1.77, "over_the_lowest_form_eV": {"r²SCAN": 1.34}}, {"form": "E", "Ti": {"height_A": 0.83, "neighbours_A": {"Al": [2.71, 2.73, 2.79, 2.79, 2.89, 2.95, 3.04], "Sc": [2.91, 2.94, 3.02, 3.02]}, "next_atom_beyond_those_A": 3.88, "Voronoi_volume_A3": 17.7, "from_the_nearest_Al_site_A": 0.07, "moment_muB": 0.88}, "emptiest_Al_site_before_it_was_emptied": {"height_A": 2.75, "neighbours_A": {"Al": [2.73, 2.82, 2.85, 2.86, 2.87, 2.87, 2.93, 3.03], "Sc": [2.88, 2.89, 2.9, 3.02]}, "next_atom_beyond_those_A": 3.99, "Voronoi_volume_A3": 17.0}, "nearest_atom_to_that_site_now_A": 2.59, "Ti_to_that_A": 5.94, "over_the_lowest_form_eV": {"r²SCAN": 1.57}}, {"form": "F", "Ti": {"height_A": 1.76, "neighbours_A": {"Al": [2.67, 2.7, 2.77, 2.8, 2.85, 2.89, 2.96], "Sc": [2.91, 2.96, 3.04, 3.24]}, "next_atom_beyond_those_A": 3.92, "Voronoi_volume_A3": 17.5, "from_the_nearest_Al_site_A": 0.19, "Bader_charge_e": 0.64, "moment_muB": 1.05}, "emptiest_Al_site_before_it_was_emptied": {"height_A": 0.89, "neighbours_A": {"Al": [2.73, 2.76, 2.79, 2.85, 2.86, 2.91, 2.92, 3.04], "Sc": [2.95, 2.98, 3.08]}, "next_atom_beyond_those_A": 3.94, "Voronoi_volume_A3": 17.8}, "nearest_atom_to_that_site_now_A": 2.72, "Ti_to_that_A": 3.85, "over_the_lowest_form_eV": {"r²SCAN": 1.63}}, {"form": "G", "Ti": {"height_A": 0.36, "neighbours_A": {"Al": [2.63, 2.66, 2.72, 2.8, 2.81, 2.86], "Sc": [2.76, 2.87, 3.04]}, "next_atom_beyond_those_A": 3.66, "Voronoi_volume_A3": 18.3, "from_the_nearest_Al_site_A": 0.39, "Bader_charge_e": 0.48, "moment_muB": 1.2}, "emptiest_Al_site_before_it_was_emptied": {"height_A": 0.87, "neighbours_A": {"Sc": [2.82, 2.82, 3.1], "Al": [2.84, 2.84, 2.9, 2.9, 2.98, 2.98, 3.04, 3.04]}, "next_atom_beyond_those_A": 3.5, "Voronoi_volume_A3": 18.5}, "nearest_atom_to_that_site_now_A": 2.69, "Ti_to_that_A": 3.26, "over_the_lowest_form_eV": {"r²SCAN": 1.74}}, {"form": "H", "Ti": {"height_A": 0.79, "neighbours_A": {"Al": [2.71, 2.71, 2.79, 2.81, 2.93, 2.96, 3.05], "Sc": [2.89, 2.93, 3.04, 3.04]}, "next_atom_beyond_those_A": 3.85, "Voronoi_volume_A3": 17.8, "from_the_nearest_Al_site_A": 0.11, "Bader_charge_e": 0.61, "moment_muB": 0.87}, "emptiest_Al_site_before_it_was_emptied": {"height_A": 3.41, "neighbours_A": {"Al": [2.77, 2.85, 2.85, 2.88, 2.91, 2.96, 3.01], "Sc": [2.86, 2.91, 2.94, 2.98]}, "next_atom_beyond_those_A": 3.58, "Voronoi_volume_A3": 18.0}, "nearest_atom_to_that_site_now_A": 2.7, "Ti_to_that_A": 4.74, "over_the_lowest_form_eV": {"r²SCAN": 1.83}}], "main_hops": [{"hop": 1, "between_forms": ["one that isn't listed", "one that isn't listed"], "atoms_that_move_A": [["Al", 3.16], ["Ti", 2.57]], "Ti_at_the_top": {"height_A": 0.22, "neighbours_A": {"Al": [2.57, 2.72, 2.75, 2.92, 2.96, 2.96, 3.17], "Sc": [2.76, 3.01]}, "next_atom_beyond_those_A": 3.41, "Voronoi_volume_A3": 18.8, "moment_muB": 0.93}, "top_over_the_lowest_form_eV": {"r²SCAN": 2.2}}, {"hop": 2, "between_forms": ["C", "G"], "atoms_that_move_A": [["Al", 2.97], ["Ti", 1.43]], "Ti_at_the_top": {"height_A": 0.46, "neighbours_A": {"Al": [2.54, 2.63, 2.67, 2.71, 2.84, 2.89, 3.23, 3.32], "Sc": [2.74, 2.99, 3.06]}, "next_atom_beyond_those_A": 3.84, "Voronoi_volume_A3": 17.1, "moment_muB": 0.61}, "top_over_its_two_ends_eV": {"r²SCAN": [1.04, 0.57]}, "top_over_the_lowest_form_eV": {"r²SCAN": 2.31}}, {"hop": 3, "between_forms": ["F", "D"], "atoms_that_move_A": [["Al", 2.72], ["Ti", 1.58]], "Ti_at_the_top": {"height_A": 1.71, "neighbours_A": {"Al": [2.66, 2.67, 2.79, 2.8, 2.84, 3.01, 3.16], "Sc": [2.89, 2.89, 3.22]}, "next_atom_beyond_those_A": 3.47, "Voronoi_volume_A3": 18.1, "Bader_charge_e": 0.63, "moment_muB": 0.96}, "top_over_its_two_ends_eV": {"r²SCAN": [0.7, 1.0]}, "top_over_the_lowest_form_eV": {"r²SCAN": 2.34}}, {"hop": 4, "between_forms": ["H", "E"], "atoms_that_move_A": [["Al", 2.75]], "Al_at_the_top": {"height_A": 3.28, "neighbours_A": {"Al": [2.55, 2.62, 2.98, 3.02, 3.1], "Sc": [2.79, 2.93]}, "next_atom_beyond_those_A": 3.61, "Voronoi_volume_A3": 22.3, "moment_muB": -0.0}, "top_over_its_two_ends_eV": {"r²SCAN": [0.65, 0.9]}, "top_over_the_lowest_form_eV": {"r²SCAN": 2.48}}], "lowest_route_along_[1-10]": {"hops_in_a_repeat": 28, "repeat_A": {"[1-10]": 11.56, "[11-1]": 0.0}, "highest_hop": 4, "migration_barrier_eV": {"r²SCAN": 2.48, "PBEsol": 2.3, "RPBE": 2.14}}, "lowest_route_along_[11-1]": {"hops_in_a_repeat": 14, "repeat_A": {"[1-10]": 0.0, "[11-1]": 7.08}, "highest_hop": 2, "migration_barrier_eV": {"r²SCAN": 2.31, "PBEsol": 2.15, "RPBE": 2.03}}}], "result": {"in the perfect crystal": {"migration_barrier_eV": {"r²SCAN": 1.16, "PBEsol": 1.09, "RPBE": 1.01}}, "along [1-10]": {"migration_barrier_eV": {"r²SCAN": 2.48, "PBEsol": 2.3, "RPBE": 2.14}}, "along [11-1]": {"migration_barrier_eV": {"r²SCAN": 2.31, "PBEsol": 2.15, "RPBE": 2.03}}, "segregation_energy_eV_negative_if_bound": {"r²SCAN": -1.46, "PBEsol": -1.41, "RPBE": -1.22}, "easiest_top_over_the_lowest_state_in_the_perfect_crystal_eV": {"r²SCAN": 0.85, "PBEsol": 0.74, "RPBE": 0.81}, "easiest_direction_less_the_perfect_crystal_eV": {"r²SCAN": 1.15, "PBEsol": 1.06, "RPBE": 1.02}, "agreement": "The methods agree on the sign. In r²SCAN, PBEsol and RPBE the migration barrier is higher along the boundary. They span 0.13 eV, or 11% of the largest.", "with_the_segregation_energy_counted": {"about": "That difference plus the segregation energy is the change in the activation energy of the flux that this defect carries, while it's dilute and in equilibrium with the perfect crystal. A strongly bound one soon fills its sites, and then gains less. Another defect may carry more.", "easiest_direction_less_the_perfect_crystal_eV": {"r²SCAN": -0.31, "PBEsol": -0.35, "RPBE": -0.2}, "agreement": "The methods agree on the sign. In r²SCAN, PBEsol and RPBE that flux has a lower activation energy along the boundary. They span 0.15 eV, or 43% of the largest."}, "log10_rates": {"about": "The common logarithm of (kT/h) exp(−E/kT), per second, with that migration barrier as E. The prefactor is assumed, and entropies and correlation are left out, so it may be off by a few powers of ten. It's for a defect that is already there.", "at_100_C": {"easiest direction": {"r²SCAN": -18.3, "PBEsol": -16.1, "RPBE": -14.5, "spread": 3.8}, "perfect crystal": {"r²SCAN": -2.8, "PBEsol": -1.8, "RPBE": -0.8, "spread": 2.0}}, "at_400_C": {"easiest direction": {"r²SCAN": -4.1, "PBEsol": -2.9, "RPBE": -2.1, "spread": 2.0}, "perfect crystal": {"r²SCAN": 4.5, "PBEsol": 5.0, "RPBE": 5.6, "spread": 1.1}}}}, "structures": {"of": "Ti in place of Al, with one Al vacancy, at the boundary, relaxed in r²SCAN", "cell_A": [[11.5587, 7.0782, 0.0], [-11.5587, 7.0782, 0.0], [0.0, 0.0, 25.6101]], "boundary_at_z_A": 12.81, "symbols": "Sc Sc Sc Sc Sc Sc Sc Sc Sc Sc Al Al Al Al Al Al Al Al Al Al Al Al Al Al Al Al Al Al Al Al Al Al Al Al Al Al Al Al Al Al Sc Sc Sc Sc Sc Sc Sc Sc Sc Sc Sc Sc Sc Sc Sc Sc Sc Sc Sc Sc Sc Sc Sc Sc Sc Sc Sc Sc Sc Sc Sc Sc Sc Sc Sc Sc Sc Sc Sc Sc Sc Sc Sc Sc Sc Sc Sc Sc Sc Sc Al Al Al Al Al Al Al Al Al Al Al Al Al Al Al Al Al Al Al Al Al Al Al Al Al Al Al Al Al Al Al Al Al Al Al Al Al Al Al Al Al Al Al Al Al Al Al Al Al Al Al Al Al Al Al Al Al Al Al Al Al Al Al Al Al Al Al Al Al Al Al Al Al Al Al Al Al Al Al Al Al Al Al Al Al Al Al Al Al Al Al Al Al Al Al Al Al Al Al Al Al Al Al Al Al Al Al Al Al Al Al Al Al Al Al Al Al Al Al Al Al Al Al Al Al Al Al Al Al Al Al Al Al Al Al Al Al Al Al Al Al Al Al Al Al Al Al Al Ti", "lowest_form_A": [[0.0, 2.24, 0.12], [2.96, 2.21, 0.86], [8.6, 2.21, 0.86], [2.88, 4.8, 23.65], [8.68, 4.8, 23.65], [0.0, 9.32, 0.12], [2.96, 9.29, 0.86], [8.6, 9.29, 0.86], [2.88, 11.88, 23.65], [8.68, 11.88, 23.65], [4.39, 4.61, 0.35], [7.17, 4.61, 0.35], [1.48, 4.7, 0.42], [10.07, 4.7, 0.42], [5.78, 2.12, 0.87], [1.39, 7.02, 1.83], [10.17, 7.02, 1.83], [7.18, 6.94, 1.86], [4.37, 6.94, 1.86], [5.78, 4.84, 23.7], [0.0, 4.73, 23.75], [10.0, 0.05, 24.72], [7.21, 0.09, 24.72], [4.35, 0.09, 24.72], [1.56, 0.05, 24.72], [4.39, 11.69, 0.35], [7.17, 11.69, 0.35], [1.48, 11.78, 0.42], [10.07, 11.78, 0.42], [5.78, 9.2, 0.87], [1.39, 14.1, 1.83], [10.17, 14.1, 1.83], [7.18, 14.02, 1.86], [4.37, 14.02, 1.86], [5.78, 11.91, 23.7], [0.0, 11.81, 23.75], [10.0, 7.13, 24.72], [7.21, 7.17, 24.72], [4.35, 7.17, 24.72], [1.56, 7.13, 24.72], [5.78, 4.57, 2.78], [0.0, 4.62, 2.78], [8.68, 6.98, 4.35], [2.88, 6.98, 4.35], [-0.0, 2.26, 5.98], [5.78, 2.24, 5.99], [2.88, 4.62, 7.73], [8.68, 4.62, 7.73], [5.78, 6.97, 9.3], [-0.01, 6.99, 9.4], [8.66, 2.32, 10.88], [2.9, 2.32, 10.88], [0.03, 4.81, 12.93], [8.51, 4.9, 13.68], [3.06, 4.9, 13.68], [5.78, 2.5, 15.61], [0.02, 2.46, 15.61], [2.88, 0.1, 17.18], [8.68, 0.1, 17.18], [0.0, 4.81, 18.78], [5.78, 4.82, 18.82], [8.67, 2.46, 20.58], [2.89, 2.46, 20.58], [5.78, 0.12, 22.15], [-0.0, 0.09, 22.21], [5.78, 11.64, 2.78], [0.0, 11.7, 2.78], [8.67, 14.05, 4.36], [2.89, 14.05, 4.36], [0.0, 9.34, 5.98], [5.78, 9.33, 6.0], [2.9, 11.7, 7.77], [8.67, 11.7, 7.76], [5.78, 14.06, 9.36], [0.02, 14.07, 9.4], [8.65, 9.32, 10.89], [2.91, 9.32, 10.89], [-0.02, 11.89, 12.93], [8.58, 11.88, 13.64], [2.98, 11.88, 13.64], [5.78, 9.58, 15.61], [-0.02, 9.53, 15.6], [2.9, 7.18, 17.13], [8.66, 7.18, 17.12], [-0.0, 11.89, 18.77], [5.78, 11.9, 18.81], [8.66, 9.54, 20.57], [2.89, 9.54, 20.57], [5.78, 7.2, 22.13], [0.0, 7.17, 22.21], [8.66, 4.58, 2.74], [2.9, 4.58, 2.74], [1.42, 2.22, 3.41], [10.14, 2.22, 3.41], [7.22, 2.2, 3.47], [4.34, 2.2, 3.47], [-0.0, 6.99, 4.35], [5.78, 6.97, 4.35], [1.44, 4.63, 5.22], [10.12, 4.63, 5.22], [7.23, 4.62, 5.21], [4.33, 4.62, 5.21], [8.68, 2.26, 5.99], [2.88, 2.26, 5.99], [4.33, 6.98, 6.84], [7.23, 6.98, 6.84], [10.13, 6.98, 6.86], [1.43, 6.98, 6.86], [-0.01, 4.63, 7.75], [5.78, 4.61, 7.7], [7.23, 2.25, 8.48], [4.33, 2.25, 8.47], [10.13, 2.26, 8.49], [1.43, 2.26, 8.49], [8.68, 6.98, 9.35], [2.89, 6.97, 9.35], [1.45, 4.7, 10.32], [10.12, 4.7, 10.32], [7.25, 4.68, 10.24], [4.31, 4.68, 10.24], [5.78, 2.31, 10.92], [0.0, 2.34, 10.97], [1.55, 7.02, 11.92], [4.35, 6.94, 11.86], [7.22, 6.94, 11.85], [10.01, 7.01, 11.92], [7.2, 2.39, 13.23], [4.36, 2.39, 13.23], [10.06, 2.37, 13.25], [1.5, 2.37, 13.25], [10.16, 0.02, 14.63], [1.4, 0.02, 14.64], [4.38, 0.09, 14.68], [7.19, 0.09, 14.68], [2.91, 2.5, 15.58], [8.65, 2.5, 15.58], [10.11, 4.87, 16.19], [1.46, 4.87, 16.2], [4.36, 4.87, 16.3], [7.2, 4.87, 16.29], [0.0, 0.08, 17.16], [5.78, 0.1, 17.17], [10.11, 2.44, 18.04], [1.45, 2.44, 18.04], [4.33, 2.46, 18.05], [7.22, 2.45, 18.05], [2.89, 4.82, 18.79], [8.67, 4.82, 18.79], [7.23, 0.11, 19.68], [4.33, 0.11, 19.68], [1.44, 0.1, 19.68], [10.12, 0.1, 19.68], [-0.0, 2.45, 20.56], [5.78, 2.48, 20.57], [4.33, 4.86, 21.28], [7.23, 4.86, 21.28], [1.43, 4.83, 21.28], [10.12, 4.83, 21.28], [2.9, 0.12, 22.19], [8.66, 0.12, 22.19], [10.06, 2.38, 23.18], [1.49, 2.38, 23.18], [4.36, 2.41, 23.29], [7.2, 2.42, 23.29], [8.66, 11.66, 2.74], [2.9, 11.66, 2.74], [1.42, 9.31, 3.41], [10.14, 9.3, 3.41], [7.22, 9.28, 3.47], [4.34, 9.28, 3.47], [0.0, 14.07, 4.35], [5.78, 14.04, 4.36], [1.45, 11.71, 5.22], [10.11, 11.71, 5.22], [7.23, 11.7, 5.23], [4.34, 11.7, 5.23], [8.68, 9.35, 5.99], [2.89, 9.35, 5.99], [4.33, 14.04, 6.87], [7.23, 14.04, 6.87], [10.12, 14.06, 6.87], [1.45, 14.06, 6.88], [0.01, 11.7, 7.75], [5.78, 11.69, 7.76], [7.23, 9.32, 8.48], [4.34, 9.32, 8.48], [10.12, 9.34, 8.5], [1.44, 9.34, 8.5], [8.65, 14.05, 9.4], [2.91, 14.05, 9.4], [1.52, 11.77, 10.39], [10.05, 11.77, 10.39], [7.2, 11.74, 10.48], [4.37, 11.74, 10.48], [5.78, 9.34, 10.93], [0.0, 9.42, 10.97], [1.56, 14.1, 11.92], [4.34, 14.06, 11.94], [7.22, 14.06, 11.94], [10.0, 14.1, 11.92], [7.21, 9.29, 13.28], [4.36, 9.3, 13.27], [10.1, 9.43, 13.25], [1.46, 9.42, 13.25], [5.78, 11.96, 13.69], [10.24, 7.12, 14.64], [1.32, 7.12, 14.64], [5.79, 6.76, 14.37], [2.89, 9.58, 15.57], [8.67, 9.59, 15.57], [10.14, 11.92, 16.2], [1.43, 11.92, 16.2], [4.33, 11.94, 16.29], [7.23, 11.94, 16.29], [0.0, 7.16, 17.16], [5.78, 7.18, 17.16], [10.12, 9.52, 18.03], [1.44, 9.52, 18.03], [4.32, 9.53, 18.02], [7.23, 9.53, 18.02], [2.88, 11.89, 18.8], [8.68, 11.89, 18.8], [7.24, 7.19, 19.65], [4.32, 7.19, 19.66], [1.45, 7.18, 19.67], [10.11, 7.18, 19.67], [0.0, 9.53, 20.56], [5.78, 9.56, 20.55], [4.33, 11.93, 21.28], [7.23, 11.93, 21.28], [1.43, 11.91, 21.28], [10.13, 11.9, 21.28], [2.9, 7.2, 22.19], [8.66, 7.2, 22.19], [10.06, 9.46, 23.18], [1.49, 9.46, 23.18], [4.36, 9.49, 23.28], [7.2, 9.49, 23.28], [5.78, 4.65, 12.5]], "top_of_the_easiest_route_A": [[0.0, 2.24, 0.12], [2.96, 2.21, 0.86], [8.6, 2.21, 0.86], [2.88, 4.8, 23.65], [8.68, 4.8, 23.65], [0.0, 9.32, 0.12], [2.96, 9.29, 0.86], [8.6, 9.29, 0.86], [2.88, 11.88, 23.65], [8.68, 11.88, 23.65], [4.39, 4.61, 0.35], [7.17, 4.61, 0.35], [1.48, 4.7, 0.42], [10.07, 4.7, 0.42], [5.78, 2.12, 0.87], [1.39, 7.02, 1.83], [10.17, 7.02, 1.83], [7.18, 6.94, 1.86], [4.37, 6.94, 1.86], [5.78, 4.84, 23.7], [0.0, 4.73, 23.75], [10.0, 0.05, 24.72], [7.21, 0.09, 24.72], [4.35, 0.09, 24.72], [1.56, 0.05, 24.72], [4.39, 11.69, 0.35], [7.17, 11.69, 0.35], [1.48, 11.78, 0.42], [10.07, 11.78, 0.42], [5.78, 9.2, 0.87], [1.39, 14.1, 1.83], [10.17, 14.1, 1.83], [7.18, 14.02, 1.86], [4.37, 14.02, 1.86], [5.78, 11.91, 23.7], [0.0, 11.81, 23.75], [10.0, 7.13, 24.72], [7.21, 7.17, 24.72], [4.35, 7.17, 24.72], [1.56, 7.13, 24.72], [5.78, 4.56, 2.78], [0.01, 4.62, 2.78], [8.68, 6.96, 4.36], [2.89, 6.96, 4.36], [0.01, 2.25, 5.99], [5.78, 2.24, 6.0], [2.91, 4.61, 7.79], [8.67, 4.6, 7.77], [5.79, 6.95, 9.34], [-0.01, 6.98, 9.42], [8.72, 2.29, 10.82], [2.98, 2.31, 10.99], [-0.02, 4.86, 12.93], [8.39, 4.73, 13.6], [2.96, 4.89, 13.64], [5.83, 2.48, 15.59], [-0.02, 2.47, 15.6], [2.88, 0.14, 17.11], [8.64, 0.13, 17.16], [-0.01, 4.82, 18.77], [5.76, 4.84, 18.82], [8.66, 2.47, 20.59], [2.89, 2.48, 20.57], [5.77, 0.13, 22.14], [-0.0, 0.1, 22.21], [5.78, 11.64, 2.77], [0.0, 11.69, 2.78], [8.68, 14.04, 4.35], [2.88, 14.04, 4.36], [0.01, 9.33, 5.96], [5.78, 9.3, 5.99], [2.9, 11.69, 7.75], [8.69, 11.67, 7.72], [5.77, 13.98, 9.26], [0.01, 14.07, 9.4], [8.68, 9.34, 10.84], [2.89, 9.37, 10.85], [-0.01, 11.96, 12.92], [8.57, 11.98, 13.68], [2.95, 11.98, 13.66], [5.77, 9.56, 15.61], [0.02, 9.56, 15.61], [2.88, 7.19, 17.15], [8.66, 7.2, 17.18], [0.0, 11.9, 18.78], [5.77, 11.9, 18.83], [8.66, 9.55, 20.58], [2.89, 9.55, 20.57], [5.77, 7.21, 22.15], [-0.0, 7.18, 22.21], [8.66, 4.57, 2.74], [2.9, 4.57, 2.75], [1.43, 2.22, 3.42], [10.14, 2.22, 3.41], [7.22, 2.2, 3.47], [4.34, 2.2, 3.47], [0.01, 6.98, 4.35], [5.78, 6.96, 4.35], [1.46, 4.62, 5.23], [10.12, 4.62, 5.22], [7.23, 4.6, 5.23], [4.34, 4.61, 5.23], [8.68, 2.25, 5.98], [2.89, 2.25, 6.01], [4.33, 6.95, 6.87], [7.24, 6.94, 6.86], [10.13, 6.96, 6.87], [1.45, 6.96, 6.88], [0.02, 4.61, 7.76], [5.79, 4.58, 7.76], [7.22, 2.21, 8.47], [4.35, 2.23, 8.52], [10.15, 2.24, 8.45], [1.47, 2.25, 8.53], [8.67, 6.95, 9.38], [2.9, 6.96, 9.4], [1.51, 4.7, 10.41], [10.09, 4.71, 10.35], [7.22, 4.66, 10.44], [4.4, 4.68, 10.49], [5.91, 2.04, 10.93], [0.01, 2.36, 10.95], [1.56, 7.06, 11.91], [4.34, 7.02, 11.93], [7.21, 6.99, 11.92], [10.0, 7.04, 11.9], [10.17, 2.45, 13.21], [1.4, 2.4, 13.24], [5.26, 3.4, 12.96], [10.11, 0.11, 14.61], [1.33, 0.06, 14.62], [4.32, 0.23, 14.56], [6.97, -0.11, 14.84], [2.94, 2.53, 15.46], [8.67, 2.6, 15.61], [10.12, 4.87, 16.19], [1.42, 4.86, 16.2], [4.34, 4.85, 16.25], [7.22, 4.88, 16.32], [-0.01, 0.1, 17.15], [5.75, 0.12, 17.25], [10.11, 2.47, 18.04], [1.45, 2.47, 18.01], [4.32, 2.48, 18.03], [7.23, 2.48, 18.07], [2.88, 4.82, 18.78], [8.67, 4.83, 18.79], [7.22, 0.13, 19.68], [4.31, 0.13, 19.67], [1.44, 0.12, 19.66], [10.11, 0.12, 19.68], [-0.0, 2.46, 20.55], [5.77, 2.49, 20.56], [4.32, 4.86, 21.28], [7.23, 4.86, 21.28], [1.43, 4.84, 21.28], [10.13, 4.84, 21.29], [2.9, 0.13, 22.19], [8.65, 0.13, 22.2], [10.06, 2.38, 23.18], [1.49, 2.38, 23.18], [4.36, 2.42, 23.29], [7.2, 2.42, 23.29], [8.66, 11.64, 2.74], [2.9, 11.65, 2.74], [1.43, 9.3, 3.41], [10.14, 9.3, 3.41], [7.23, 9.28, 3.47], [4.34, 9.27, 3.47], [0.0, 14.06, 4.35], [5.78, 14.04, 4.34], [1.45, 11.7, 5.22], [10.13, 11.69, 5.21], [7.24, 11.68, 5.21], [4.33, 11.68, 5.21], [8.69, 9.32, 5.98], [2.89, 9.33, 5.98], [4.32, 14.04, 6.84], [7.24, 14.03, 6.83], [10.13, 14.04, 6.86], [1.45, 14.05, 6.88], [0.01, 11.69, 7.74], [5.79, 11.65, 7.7], [7.24, 9.29, 8.46], [4.33, 9.3, 8.46], [10.14, 9.32, 8.48], [1.44, 9.32, 8.47], [8.65, 14.02, 9.32], [2.91, 14.06, 9.39], [1.52, 11.8, 10.37], [10.05, 11.78, 10.37], [7.2, 11.67, 10.29], [4.36, 11.72, 10.41], [5.78, 9.32, 10.9], [0.04, 9.45, 10.92], [1.58, 14.15, 11.92], [4.38, 14.0, 11.87], [7.16, 13.81, 11.79], [9.91, 14.14, 11.93], [7.18, 9.53, 13.18], [4.38, 9.55, 13.17], [10.07, 9.46, 13.22], [1.48, 9.48, 13.22], [5.75, 11.94, 13.67], [10.11, 7.11, 14.61], [1.36, 7.15, 14.62], [4.38, 7.2, 14.64], [7.17, 7.18, 14.64], [2.9, 9.58, 15.55], [8.65, 9.56, 15.54], [10.14, 11.96, 16.19], [1.42, 11.95, 16.21], [4.36, 11.98, 16.25], [7.23, 11.88, 16.34], [-0.02, 7.18, 17.16], [5.77, 7.18, 17.16], [10.1, 9.54, 18.03], [1.45, 9.54, 18.04], [4.32, 9.54, 18.04], [7.21, 9.53, 18.06], [2.88, 11.91, 18.78], [8.67, 11.91, 18.81], [7.22, 7.2, 19.68], [4.32, 7.2, 19.67], [1.43, 7.19, 19.67], [10.12, 7.19, 19.68], [-0.0, 9.54, 20.56], [5.77, 9.56, 20.57], [4.32, 11.94, 21.28], [7.23, 11.94, 21.28], [1.43, 11.92, 21.28], [10.13, 11.91, 21.28], [2.9, 7.2, 22.19], [8.65, 7.2, 22.19], [10.06, 9.46, 23.18], [1.49, 9.46, 23.18], [4.36, 9.49, 23.29], [7.2, 9.49, 23.3], [7.58, 1.79, 13.27]]}, "notes_on_the_results": {"doubts": ["For Ti in place of Al, with one Al vacancy, in the perfect crystal: the final single point at its lowest form is magnetic, which lowers it by 0.17 eV in r²SCAN, and it wasn't relaxed in that state.", "For Ti in place of Al, with one Al vacancy, in the perfect crystal: the final single point at its highest point in any direction is magnetic, which lowers it by 0.17 eV in r²SCAN, and it wasn't relaxed in that state."]}, "run_times": ["search for forms and paths on the learned potential PET-MAD (239 atoms): 4,687 s on 16 vCPUs (Intel Xeon).", "r²SCAN relaxations of forms, paths and saddles in the DFT code, 13 runs (107 to 239 atoms): 129 to 447 s each on 8 vCPUs (AMD EPYC, AMD EPYC 9755, Intel Xeon 6975P-C).", "force constants on the learned potential PET-MAD, from which DFT's optimiser starts, 19 runs (239 atoms): 82 to 722 s each on 8 vCPUs (AMD EPYC, Intel Xeon).", "r²SCAN relaxations of forms, paths and saddles in the DFT code, 22 runs (239 atoms): 10 to 94 s each on one H100.", "search for forms and paths on the learned potential PET-MAD, 18 runs (107 to 239 atoms): 2 to 2,813 s each on 8 vCPUs (AMD EPYC, Intel Xeon).", "r²SCAN single point, with a search for lower electronic states, in the DFT code, 12 runs (239 atoms): 54 to 83 s each on one H100.", "PBEsol stresses of the perfect crystal, for its lattice, in the DFT code (4 atoms): 5 s on 16 vCPUs (AMD EPYC).", "PBEsol single point, with a search for lower electronic states, in the DFT code, 4 runs (239 to 240 atoms): 26 to 30 s each on one H100.", "RPBE stresses of the perfect crystal, for its lattice, in the DFT code (4 atoms): 5 s on 16 vCPUs (AMD EPYC).", "RPBE single point, with a search for lower electronic states, in the DFT code, 4 runs (239 to 240 atoms): 26 to 46 s each on one H100.", "r²SCAN single point, with a search for lower electronic states, in the DFT code (240 atoms): 1,085 s on 16 vCPUs (AMD EPYC).", "r²SCAN single point, with a search for lower electronic states, in the DFT code, 11 runs (107 to 108 atoms): 287 to 616 s each on 8 vCPUs (AMD EPYC 9755, Intel Xeon, Intel Xeon 6975P-C).", "PBEsol single point, with a search for lower electronic states, in the DFT code, 4 runs (107 to 108 atoms): 128 to 413 s each on 8 vCPUs (AMD EPYC, AMD EPYC 9755, Intel Xeon 6975P-C).", "RPBE single point, with a search for lower electronic states, in the DFT code, 4 runs (107 to 108 atoms): 135 to 269 s each on 8 vCPUs (AMD EPYC, AMD EPYC 9755)."]}